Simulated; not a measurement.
{"what": "One Ne atom of 25 eV hits a monolayer of MoS₂, along the normal, as an ion from a plasma would", "aimed_at": "point 1 of an evenly scattered sequence", "series": "Other records change one of the energy, the projectile, the angle, the aim and the surface.", "method": "Born–Oppenheimer dynamics on r²SCAN forces from plane-wave PAW DFT in VASP, at a cutoff of 400 eV, with the PAW files S_GW, Mo_sv_GW and Ne_GW, the Γ point, Gaussian smearing of 0.08 eV and no dipole correction. Our script moved the atoms by velocity Verlet, with a varying time step. The slab was relaxed in r²SCAN, to forces of 0.01 eV/Å, and starts at rest, with no thermal or zero-point motion. The Ne arrives as a neutral atom with 25 eV far from the surface, and stands for an ion that has been neutralised on its way in. Atoms over 7.1 Å to the side of the first contact have a weak friction, which takes up what would have spread sideways, unless the projectile has touched them or they're off their sites. Spin-polarised states are tried as atoms come loose. They're also tried every 70 steps while a bond is broken. If a trial's state is lower, and the atom or group that gains the moment is loose, that gets the difference back as motion, having been pulled back by too high a state. Otherwise the difference is lost. Whatever comes clear of the slab is taken out of the cell, and its energy is corrected for the rest of its way by calculating it and the slab apart. The run ends 60 fs after the last atom had 1 eV or was on its way out, or at a limit of time or steps. It goes on for up to 510 fs after the hardest collision while a halogen, or a projectile heavier than He, is driven in and most of the energy is potential, since it may then rebound. If a bond has changed, or the slab has gained or lost an atom, it's then relaxed with its back held, which is a sudden quench.", "surface": "The sheet has the bulk crystal's lattice, and hangs free. For this impact it was repeated sideways, to 2.25 times the area. The cell is Mo₃₆S₇₂, over 314 Å², and 3.1 Å thick.", "known_errors": "This is one trajectory, and no yield or mean. The first collision changes smoothly with the aim and the energy, but what leaves and what damage stays can change wholly with a shift of a few tenths of an Å, as a real surface's vibrations would bring. The surface is undamaged, where one under a plasma is soon disordered. The electrons stay in their ground state, so an ion's neutralisation energy and any heating of the electrons are left out. Along the part of its path that lies no more than 1 Å outside the slab, Lindhard and Scharff's formula puts the projectile's loss to them at 1.6 eV (6% of its energy), which is only a rough guide for so slow an atom. The usual cells' sizes and frictions were tested with the learned potential NEP89 and a ZBL repulsion, on 780 impacts of Ar at 25 to 75 eV on 13 surfaces, against cells of about 800 to 1,500 atoms, which for the amorphous ones were wider but no deeper. The projectile's fate was the same in 97%, and the energy that it kept differed by a mean 0.4% of the impact's. Where either cell lost an atom off its top, both lost as many in about 70%. The counts of broken bonds differed by 28% of their mean. The sheet has no substrate, which would stiffen it, and could catch or send back what passes through. This sort of impact hasn't been checked against measurements.", "depths": "Depths count down from the host's top, which is the highest atom of its own elements in the slab at rest, outside any loose molecule, and are negative above that. Bonds are judged by distance.", "first_atoms_near_the_line_of_flight_in_r²SCAN": [{"atom": "S", "depth_Å": 0.0, "off_the_line_by_Å": 1.44, "bonded_to": "3 Mo", "its_shortest_bond_Å": 2.4, "Bader_charge_e": -0.65}, {"atom": "S", "depth_Å": 0.0, "off_the_line_by_Å": 1.89, "bonded_to": "3 Mo", "its_shortest_bond_Å": 2.4, "Bader_charge_e": -0.65}, {"atom": "Mo", "depth_Å": 1.56, "off_the_line_by_Å": 1.42, "bonded_to": "6 S", "its_shortest_bond_Å": 2.4, "Bader_charge_e": 1.29}, {"atom": "Mo", "depth_Å": 1.56, "off_the_line_by_Å": 1.91, "bonded_to": "6 S", "its_shortest_bond_Å": 2.4, "Bader_charge_e": 1.29}], "outcome_in_r²SCAN": "The Ne goes right through the slab, and keeps 2.87 eV (11.5% of its energy). Nothing else leaves within 433 fs. No bond is left broken or new.", "the_trajectory_in_r²SCAN": {"fs": 433, "steps": 148, "its_closest_approaches_Å": {"Mo": 1.73, "S": 1.67}, "what_came_clear": [{"what": "Ne", "through": "the back", "clear_after_fs": 170, "kinetic_energy_far_away_eV": 2.87, "degrees_from_the_normal": 2, "turned_by_degrees": 2, "cost_of_the_rest_of_its_way_when_taken_out_eV": 0.01}], "greatest_kinetic_energy_of_one_of_the_slab's_atoms_eV": {"S": {"in_the_trajectory": 2.34, "from_a_head-on_collision_of_two_free_atoms": 23.71}, "Mo": {"in_the_trajectory": 2.14, "from_a_head-on_collision_of_two_free_atoms": 14.36}}, "where_the_energy_is_at_the_end_eV": {"the_motion_of_all_that_left": 2.87, "the_motion_of_all_that_stayed": 10.15, "potential_energy": 9.73, "taken_up_by_friction": 2.09, "lost_by_the_total's_error": 0.15}, "some_steps": {"columns": ["fs", "the projectile's depth, Å", "its kinetic energy, eV", "its nearest atom, Å", "the slab's kinetic energy, eV", "the potential energy, eV"], "rows": [[0.8, -2.92, 25.01, "S 3.25", 0.0, 0.0], [5.0, -2.27, 24.86, "S 2.69", 0.0, 0.14], [9.3, -1.62, 23.81, "S 2.17", 0.01, 1.15], [13.7, -0.98, 20.12, "S 1.78", 0.19, 4.66], [16.6, -0.59, 16.73, "S 1.67", 0.74, 7.52], [18.7, -0.34, 14.63, "S 1.68", 1.44, 8.91], [24.5, 0.27, 11.13, "S 1.89", 3.51, 10.33], [31.2, 0.87, 8.28, "Mo 1.92", 3.54, 13.13], [49.7, 2.07, 2.86, "Mo 1.97", 7.97, 14.1], [95.0, 3.35, 0.87, "S 2.50", 6.04, 18.05], [144.7, 5.31, 2.71, "S 2.75", 11.89, 10.27], [169.7, 6.61, 2.88, "S 3.69", 10.29, 11.65], [212.9, null, null, null, 11.29, 10.46], [424.9, null, null, null, 11.25, 8.67]]}}, "the_hardest_collision": {"about": "The step with the greatest force on the projectile, before anything had left. Its potential energy counts from the slab at rest and the projectile far away, and is a single point in each method on r²SCAN's structures.", "fs": 16.6, "depth_Å": -0.59, "nearest_atom": "S", "distance_Å": 1.67, "r²SCAN_force_eV_per_Å": 12.2, "the_projectile's_kinetic_energy_eV": 16.73, "potential_energy_eV": {"r²SCAN": 7.52, "r²SCAN+rVV10": 7.41, "PBEsol": 7.04, "RPBE": 7.94}, "the_methods'_spread": "0.90 eV, which is 4% of the impact's energy"}, "tests": [{"test": "The whole impact again in PBEsol, on the slab relaxed in that at the same lattice", "outcome": "The Ne goes right through the slab, and keeps 3.17 eV (12.7% of its energy). Nothing else leaves within 418 fs. No bond is left broken or new.", "the_fastest_recoil_eV": 2.29}, {"test": "The whole impact again in RPBE, on the slab relaxed in that at the same lattice", "outcome": "The Ne goes right through the slab, and keeps 3.80 eV (15.2% of its energy). Nothing else leaves within 641 fs. No bond is left broken or new.", "the_fastest_recoil_eV": 2.37}], "starting_structure": {"about": "36 atoms at and beneath the first contact, relaxed in r²SCAN. All places are in Cartesian Å, with x and y from the aim, and z from the host's top. The line of flight crosses x = y = 0 at z = 2.00.", "cell": [[-19.039, 0.0, 0.0], [-9.52, -16.488, 0.0], [0.0, 0.0, 17.1]], "r²SCAN_gap_on_these_k-points_eV": 1.78, "atoms": ["S 0.26 -1.41 0.00", "S -1.33 1.34 0.00", "S 1.84 1.34 0.00", "S -2.92 -1.41 0.00", "S 3.43 -1.41 0.00", "S 0.26 4.08 0.00", "S -1.33 -4.16 0.00", "S 1.84 -4.16 0.00", "S -4.50 1.34 0.00", "S -2.92 4.08 0.00", "S 5.02 1.34 0.00", "S 3.43 4.08 0.00", "Mo -1.33 -0.50 -1.56", "Mo 1.84 -0.50 -1.56", "Mo 0.26 2.25 -1.56", "Mo 0.26 -3.25 -1.56", "Mo -2.92 2.25 -1.56", "Mo 3.43 2.25 -1.56", "Mo -2.92 -3.25 -1.56", "Mo -4.50 -0.50 -1.56", "Mo 3.43 -3.25 -1.56", "Mo 5.02 -0.50 -1.56", "Mo -1.33 5.00 -1.56", "Mo 1.84 5.00 -1.56", "S 0.26 -1.41 -3.11", "S -1.33 1.33 -3.11", "S 1.84 1.33 -3.11", "S -2.92 -1.41 -3.11", "S 3.43 -1.41 -3.11", "S 0.26 4.08 -3.11", "S -1.33 -4.16 -3.11", "S 1.84 -4.16 -3.11", "S -4.50 1.33 -3.11", "S -2.92 4.08 -3.11", "S 5.02 1.33 -3.11", "S 3.43 4.08 -3.11"]}, "run_times": ["r²SCAN relaxation in VASP (108 atoms): 1,553 s on 32 vCPUs (AMD EPYC).", "single points of a free atom or molecule in VASP, in several spin states (r²SCAN) (1 atoms): 35 s on 16 vCPUs (AMD EPYC).", "a leg of a r²SCAN trajectory in VASP, 3 runs (109 atoms): 7,267 to 7,474 s each on 32 vCPUs (AMD EPYC, Intel Xeon).", "single points in VASP (r²SCAN, r²SCAN+rVV10, PBEsol, RPBE), 2 runs (108 to 109 atoms): 783 to 1,070 s each on 32 vCPUs (Intel Xeon).", "single points of a free atom or molecule in VASP, in several spin states (r²SCAN, r²SCAN+rVV10, PBEsol, RPBE) (1 atoms): 72 s on 16 vCPUs (AMD EPYC).", "r²SCAN single point in VASP, with Bader's charges by critic2 (108 atoms): 309 s on 32 vCPUs (AMD EPYC).", "PBEsol relaxation in VASP (108 atoms): 697 s on 32 vCPUs (Intel Xeon).", "single points of a free atom or molecule in VASP, in several spin states (PBEsol) (1 atoms): 21 s on 16 vCPUs (AMD EPYC).", "a leg of a PBEsol trajectory in VASP, 2 runs (109 atoms): 4,400 to 7,271 s each on 32 vCPUs (AMD EPYC).", "RPBE relaxation in VASP (108 atoms): 735 s on 32 vCPUs (AMD EPYC).", "single points of a free atom or molecule in VASP, in several spin states (RPBE) (1 atoms): 22 s on 16 vCPUs (AMD EPYC).", "a leg of a RPBE trajectory in VASP, 3 runs (109 atoms): 1,840 to 7,297 s each on 32 vCPUs (AMD EPYC)."]}